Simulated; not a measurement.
{"material": "Fm-3m ZrN(100) on Fm-3m NaI(100)", "family": "metals on semiconductors and insulators", "design": {"substrate": "NaI", "film": "ZrN", "fit": 1}, "method": "One abrupt interface between two stoichiometric slabs in vacuum, at 0 K, with the film strained to the substrate. Indices are on the axes of each space group's standard setting. Each crystal was relaxed beforehand in r²SCAN+rVV10 in VASP. The learned potential PET-MAD ranked its faces and endings, and with D3 chose the arrangement, and but for magnetic metals and some other magnets set the film's thinning and inner displacements and each slab's far face, which DFT holds as they are. r²SCAN+rVV10 in our DFT code (PAW, 480 eV, dipole correction) relaxed up to 6 Å on each side of the interface, and the same atoms of each slab alone, for up to three pairs of endings. The values are those of the pair with the highest work of separation less the cost of its two cuts, which is the potential's less what the bare slabs gain in DFT. Band edges are those of the unstrained bulk crystals in HSE06, plus any spin–orbit shift from r²SCAN in VASP, lined up by the atoms' potentials in each slab's middle, and followed to the interface along any field there.", "check_against_measurements": {"summary": "The barriers were compared with published measurements on 249 pairs, whatever face was measured and with a pair's two barriers related by its measured gap, and were 0.45 eV off for electrons and 0.53 for holes (root mean square), with the largest misses on wide gaps. Their differences between two substrates under one metal beat predicting none, though for electrons only narrowly without the gaps of over 5 eV, but those between two metals on one substrate didn't: they were 0.44 eV off against 0.38, though 70% of those measured at 0.2 eV or more had the right sign. The works were compared with those of 62 pairs, mostly from liquid drops on ceramics or glass and then raised by 28% (the median by which the solid metals' calculated surface energies exceed their liquids' measured surface tensions), and were 0.76 J/m² too high on average, most of all on nitrides, SiC and diamond, and their differences were worse than predicting none (1.04 against 0.54 J/m²). The dipole is unchecked. Where two metals' barriers were calculated to differ by 0.65 eV or more, the measured difference was typically a third of that, so a ranking of metals is the calculation's, and may not hold in real contacts. The 25 electron barriers that were calculated at 0.6 eV or less, with 1.5 eV or more for holes, were 0.5 eV too low on average. About a fifth of the library was added after this comparison: most of its magnets, ordered alloys and semimetals, every crystal of over 24 atoms, and those with Pr, Nd or a noble gas. Eleven electron barriers with those metals, seven of them Cr's, were then 0.77 eV off, or 0.43 without Cr on BN, which was 2.2 eV too low. Three more were stopped unfinished.", "properties": {"electron barrier": {"bar": "missed, with an error in a change of substrate of 0.63 eV, against a bar of 0.40 and 1.31 for predicting no change", "least_change_taken_as_resolved": "0.65 eV"}, "hole barrier": {"bar": "missed, with an error in a change of substrate of 0.80 eV, against a bar of 0.40 and 1.71 for predicting no change", "least_change_taken_as_resolved": "0.8 eV"}}, "failed": {"a barrier's change between two metals on one substrate": "an error of 0.44 eV, against a bar of 0.40 and 0.38 for predicting no change", "work of separation": "an error in a change of 1.04 J/m², against a bar of 0.45 and 0.54 for predicting no change"}}, "known_limit": "Against measurements of liquid metals on crystals with a gap, this method's works of separation did worse than predicting no change. They are those of ideal, clean faces, and can be many times the measured ones, above all on diamond, SiC and nitrides. Our DFT code often warns that a k-mesh, which is shifted off Γ, lacks the crystal's symmetry. For 107 bulk crystals with that warning, the HSE06 gaps were within 0.1 eV of VASP's. Its effect on the slabs is untested.", "warnings": ["Nothing tests how far the two crystals would react in time, or whether this interface could be grown. Other faces, endings or oxygen contents can give very different values."], "substrate": {"formula": "NaI", "space_group": "Fm-3m", "lattice_lengths_A": [6.381, 6.381, 6.381], "face": "(100)", "cells_in_the_ending": 1, "outer_planes_before_relaxing": "NaI, NaI at 3.2 Å", "on_the_relaxed_bare_face": "each element's outermost atom lies at a depth of 0.0 Å for I and 0.2 Å for Na", "hse06_gap_eV": 4.47, "r2scan_rvv10_gap_without_spin_orbit_coupling_eV": 4.49, "spin_orbit_coupling_included": true, "bare_ionisation_energy_eV": 6.14, "bare_electron_affinity_eV": 1.68}, "film": {"formula": "ZrN", "space_group": "Fm-3m", "lattice_lengths_A": [4.58, 4.58, 4.58], "face": "(100)", "cells_in_the_ending": 1, "outer_planes_before_relaxing": "ZrN, ZrN at 2.3 Å", "on_the_relaxed_bare_face": "each element's outermost atom lies at a depth of 0.0 Å for N and 0.2 Å for Zr", "note": "The lattice lengths are the unstrained crystal's, and the bare levels the strained film's.", "bare_work_function_eV": 2.1}, "fit": "2 cells of ZrN(100) on 1 of NaI(100), with [010] along [011], in 20.4 Å² and 36 atoms; the film is strained by −1.5% and −1.5% in the plane and +0.7% along its normal", "values": {"electron_barrier_eV": 0.13, "hole_barrier_eV": 4.34, "work_of_separation_J_per_m2": 0.38, "shortest_distance_across_A": 3.31, "interface_dipole_eV": 0.29}, "standard_errors": {}, "definitions": {"electron_barrier_eV": "The substrate's conduction edge less the Fermi level.", "hole_barrier_eV": "The Fermi level less the substrate's valence edge.", "work_of_separation_J_per_m2": "The energy to part the interface into two relaxed slabs, with the film still strained.", "shortest_distance_across_A": "The shortest distance between an atom of the substrate and one of the film.", "interface_dipole_eV": "How far joining raises the film's levels against the substrate's, from where a common vacuum level puts them."}, "search": ["the learned potential PET-MAD, with D3's dispersion, relaxed 32 placings, and has a work of separation of 0.69 J/m² for this one", "NaI ends, before relaxing and in one cell of its face, in NaI, NaI at 3.2 Å", "ZrN ends, before relaxing and in one cell of its face, in ZrN, ZrN at 2.3 Å"], "other_endings": [], "bonding": "shortest distance across 3.31 Å (Zr–I, the film's atom first); contacts within 1.17 times their covalent radii and 0.7 Å of both atoms' shortest: Zr–I 4.9 per nm² at 3.31 Å, Zr–Na 4.9 per nm² at 3.59 Å", "structure": {"cell_A": [[4.512, 0.0, 0.0], [0.0, 4.512, 0.0], [0.0, 0.0, 44.8]], "symbols": "Na I Na I Na I Na I Na I Na I Zr N Zr N Zr N Zr N Zr N Zr N Zr N Zr N Zr N Zr N Zr N Zr N", "substrate_atoms": 12, "positions_from_the_learned_potential_A": [[2.26, 2.26, 7.03], [0.01, 4.51, 6.86], [0.01, 0.0, 10.07], [2.26, 2.26, 10.13], [2.26, 2.26, 13.29], [0.0, 0.0, 13.29], [0.0, 0.0, 16.48], [2.26, 2.26, 16.48], [2.26, 2.27, 19.55], [0.0, 0.01, 19.75], [0.02, 0.02, 22.76], [2.27, 2.27, 23.08], [4.48, 2.28, 37.73], [2.23, 2.28, 37.94], [4.48, 0.02, 35.53], [4.48, 2.28, 35.56], [4.48, 2.28, 33.24], [2.22, 2.28, 33.24], [4.48, 0.02, 30.94], [4.48, 2.28, 30.94], [4.48, 2.27, 28.65], [4.48, 0.02, 28.62], [4.48, 0.02, 26.47], [4.48, 2.27, 26.28], [2.22, 0.02, 37.73], [4.48, 0.02, 37.94], [2.22, 2.28, 35.53], [2.23, 0.02, 35.56], [2.22, 0.02, 33.24], [4.48, 0.02, 33.24], [2.22, 2.28, 30.94], [2.22, 0.02, 30.94], [2.22, 0.02, 28.65], [2.22, 2.28, 28.61], [2.22, 2.28, 26.37], [2.22, 0.02, 26.28]], "relaxed_positions_A": [[2.26, 2.26, 7.03], [0.01, 4.51, 6.86], [0.01, 0.0, 10.07], [2.26, 2.26, 10.13], [2.26, 2.26, 13.29], [0.0, 0.0, 13.29], [0.0, 0.0, 16.48], [2.26, 2.26, 16.48], [2.27, 2.28, 19.74], [0.01, 0.02, 19.68], [0.02, 0.03, 22.82], [2.27, 2.28, 23.01], [4.49, 2.28, 37.68], [2.23, 2.28, 37.9], [4.49, 0.02, 35.49], [4.49, 2.28, 35.52], [4.49, 2.28, 33.2], [2.23, 2.28, 33.2], [4.49, 0.02, 30.89], [4.49, 2.28, 30.89], [4.49, 2.28, 28.64], [4.49, 0.02, 28.52], [4.49, 0.02, 26.4], [4.49, 2.28, 26.26], [2.23, 0.02, 37.68], [4.49, 0.02, 37.9], [2.23, 2.28, 35.49], [2.23, 0.02, 35.52], [2.23, 0.02, 33.2], [4.49, 0.02, 33.2], [2.23, 2.28, 30.89], [2.23, 0.02, 30.89], [2.23, 0.02, 28.64], [2.23, 2.28, 28.52], [2.23, 2.28, 26.32], [2.23, 0.02, 26.26]], "largest_force_eV_per_A": 0.061}, "run_times": ["structure search with the learned potential PET-MAD and D3 (36 atoms): 54 s on 16 vCPUs (AMD EPYC).", "r²SCAN+rVV10 potentials and edges of a bulk crystal in our DFT code (2 atoms): 7 s on 16 vCPUs (Intel Xeon).", "HSE06 band edges of a bulk crystal in our DFT code (2 atoms): 5 s on 16 vCPUs (AMD EPYC).", "r²SCAN+rVV10 relaxation of a slab in our DFT code, 3 runs (12 to 36 atoms): 14 to 162 s each on 16 vCPUs (AMD EPYC, Intel Xeon).", "r²SCAN+rVV10 single point of a slab in our DFT code, 3 runs (12 to 36 atoms): 10 to 75 s each on 16 vCPUs (AMD EPYC, Intel Xeon)."]}